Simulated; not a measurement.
{"property": "segregation of a dopant, solute or vacancy to a planar fault", "host": "ZnTe", "host_structure": "zinc-blende", "fault": "coherent twin boundary on (1 1 1)", "guest": "interstitial He, neutral", "series": ["Interstitials at the coherent twin boundary on (1 1 1) in zinc-blende ZnTe"], "definition": "A segregation energy is that of the cell with the guest at a site, less that with it at the reference, 6.6 Å from the fault's middle. A negative one means that the fault binds the guest. The twin is a rotated one, which keeps the crystal's polarity. The record is for this charge alone, which needn't be the stable one.", "method": "r²SCAN, with plane waves and PAW, in a fixed periodic cell of 240 sites, in which the faults lie 18 Å apart and the guest 15.0 Å from its images. The learned potential PET-MAD, which knows no charge, relaxed 25 starts, in the empty spheres and bonds near the fault and far from it. r²SCAN relaxed every atom from 8 starts, among them the potential's lowest forms, shaken and without symmetry. The plane waves faded out smoothly about a cutoff of 360 eV, with Gaussian smearing of 0.01 eV, and energies are taken to zero width. The k-mesh was 2×2×1, shifted off Γ. The DFT code's search for lower electronic states ran on each final structure, and included magnetic ones. HSE06 and PBEsol repeated the main sites as single points on r²SCAN's structures, at 300 and 300 eV. The structures were scaled by 0.992 for PBEsol, which brings the pure host to that functional's own volume. There is no spin–orbit coupling, and no vibration or temperature. Neighbours are listed out to 3.23 Å, or to 1.22 times the nearest one's distance if that is more.", "known_errors": "No segregation energy has been checked against a measurement. Wider or longer cells moved ten guests' energies by 0.003 eV (3%) on average, and at most by 0.019. A search with about three times the starts, and harder shakes, changed one of 32 cases drawn at random by over 0.01 eV: an interstitial H, by 0.08. None of those guests had a lone pair.", "segregation_energy_on_the_lowest_site_found_in_the_fault's_own_layers_eV": {"r2SCAN": -0.099, "HSE06": -0.099, "PBEsol": -0.1}, "agreement": "The methods agree on the sign. They span 0.001, or 1% of their mean size.", "sites": [{"height_ang": -0.21, "segregation_energy_eV": {"r2SCAN": -0.099, "HSE06": -0.099, "PBEsol": -0.1}, "r2SCAN": {"neighbours_ang": "3 Zn at 2.774, 3 Te at 2.970, 3 Te at 3.198", "bader_charge_e": -0.06, "gap_on_a_mesh_that_misses_the_band_edges_eV": 2.42}}, {"height_ang": -3.98, "segregation_energy_eV": {"r2SCAN": 0.0}, "r2SCAN": {"neighbours_ang": "3 Zn at 2.691, 1 Zn at 2.696, 6 Te at 3.069", "bader_charge_e": -0.06, "gap_on_a_mesh_that_misses_the_band_edges_eV": 2.43}}, {"height_ang": 6.63, "role": "the reference", "stands_at_eV": 0.0, "r2SCAN": {"neighbours_ang": "4 Zn at 2.691, 6 Te at 3.069", "bader_charge_e": -0.06, "gap_on_a_mesh_that_misses_the_band_edges_eV": 2.43}}, {"height_ang": -6.63, "segregation_energy_eV": {"r2SCAN": 0.246}, "r2SCAN": {"neighbours_ang": "4 Te at 2.717, 6 Zn at 3.053", "bader_charge_e": -0.07, "gap_on_a_mesh_that_misses_the_band_edges_eV": 2.42}}, {"height_ang": 7.51, "segregation_energy_eV": {"r2SCAN": 0.245}, "r2SCAN": {"neighbours_ang": "4 Te at 2.717, 6 Zn at 3.053", "bader_charge_e": -0.07, "gap_on_a_mesh_that_misses_the_band_edges_eV": 2.42}}], "relaxation_volume_at_the_reference_from_the_cell's_pressure_r2SCAN_ang3": 4.5, "clean_fault_r2SCAN": {"energy_mJ_per_m2": 10.8, "expansion_along_the_normal_ang": 0.017, "volume_for_each_site_ang3": 28.6}, "perfect_crystal_r2SCAN": {"space_group": "F-43m (216)", "unstrained_cell_to_which_the_indices_refer": {"a_ang": 6.114, "b_ang": 6.114, "c_ang": 6.114, "alpha": 90.0, "beta": 90.0, "gamma": 90.0}, "bulk_modulus_at_fixed_shape_and_sites_GPa": 50, "unstrained_gap_eV": 1.8}, "structures_r2SCAN": {"about": "The atoms are those nearest the guest, in Å from it, with z along the fault's normal.", "cell_ang": [[12.97, -7.488, 0.0], [0.0, 14.977, 0.0], [0.0, 0.0, 35.335]], "at_a_height_of_-0.21_ang": ["He 0.000 0.000 0.000", "Zn -2.197 1.269 -1.122", "Zn 2.197 1.269 -1.122", "Zn 0.000 -2.537 -1.122", "Te -2.194 1.266 1.552", "Te 2.193 1.266 1.552", "Te 0.000 -2.533 1.552", "Te 0.000 2.496 -1.999", "Te -2.162 -1.248 -1.999", "Te 2.162 -1.248 -1.999", "Zn 0.000 2.489 2.420", "Zn -2.156 -1.244 2.420", "Zn 2.155 -1.244 2.420"], "at_the_reference": ["He 0.000 0.000 0.000", "Zn -2.197 -1.268 -0.898", "Zn 0.000 0.000 2.691", "Zn 2.197 -1.268 -0.898", "Zn 0.000 2.537 -0.898", "Te 0.000 -2.505 -1.774", "Te 2.169 1.253 -1.774", "Te -2.170 -1.253 1.771", "Te 2.170 -1.253 1.771", "Te 0.000 2.506 1.771", "Te -2.170 1.253 -1.774"]}, "run_times": ["r²SCAN relaxation of the perfect crystal, in the DFT code (2 atoms): 9 s on 8 vCPUs (AMD EPYC).", "r²SCAN relaxation of a fault, with single points of it and of the perfect crystal, in the DFT code (20 atoms): 104 s on 16 vCPUs (Intel Xeon).", "a search of a guest's sites and forms on the learned potential PET-MAD (240 atoms): 197 s on 16 vCPUs (AMD EPYC).", "r²SCAN runs of the wide cell without a guest, in the DFT code, 2 runs (240 atoms): 49 to 395 s each on 16 vCPUs (AMD EPYC).", "r²SCAN relaxation and single point of a guest at one site, in the DFT code, 8 runs (241 atoms): 930 to 2,995 s each on 16 vCPUs (AMD EPYC, Intel Xeon).", "HSE06 single points on r²SCAN's structures, in the DFT code (241 atoms): 81 s on one H100.", "PBEsol search for the perfect crystal's volume, in the DFT code (2 atoms): 5 s on 8 vCPUs (AMD EPYC).", "PBEsol single points on r²SCAN's structures, in the DFT code, 2 runs (241 atoms): 348 to 1,121 s each on 16 vCPUs (Intel Xeon)."]}